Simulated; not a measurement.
{"formula": "Fr3Ca2I2Br5", "space_group": "I4/mmm", "property": "effective masses", "method": {"name": "r²SCAN+rVV10 without spin–orbit coupling or phonons, as the bare bands' conductivity masses, averaged over each edge's carriers at 300 K", "program": "The DFT code and BoltzTraP2 26.3.1"}, "notes": ["A carrier's mass is the harmonic mean over directions.", "The distance to the next band is the least at one k-point, among the states within 0.1 eV of the edge.", "Spin–orbit coupling on its heavy atoms can change the masses markedly.", "Coordinates of k are in the reciprocal axes of the conventional cell.", "The remaining notes are on the crystal's structure and ground state.", "Nearly all the compounds of Fr from which the hull is built are copies of like elements' compounds, so a missing competing phase is likelier than usual.", "The gap of a halide in r²SCAN+rVV10 is typically 25 to 35% too narrow, by our tests.", "With spin–orbit coupling a gap in r²SCAN+rVV10 is usually too narrow, so it needn't be nearer the real one than the gap without."], "caution": "Some of these results are doubtful; see the notes after them.", "values": {"electron_mass_mₑ": 0.32, "electron_masses_by_direction_mₑ": {"in the ab plane": 0.31, "along c": 0.33}, "electron_density_of_states_mass_mₑ": 0.31, "effective_density_of_conduction_states_at_300_K_per_cm3": 4.4e+18, "conduction_bottom_at": "Γ", "distance_to_the_next_conduction_band_eV": 0.12, "hole_mass_mₑ": 3.2, "hole_masses_by_direction_mₑ": {"in the ab plane": 2.3, "along c": 18}, "hole_density_of_states_mass_mₑ": 7.5, "effective_density_of_valence_states_at_300_K_per_cm3": 5.2e+20, "valence_top_at": "zone-boundary point k = (0.5, 0.5, 0)", "distance_to_the_next_valence_band_eV": 0.0}, "structure": {"cell": {"a": 5.685, "c": 30.47}, "sites": [["Fr", "2a", 0, 0, 0], ["Fr", "4e", 0, 0, 0.1769], ["Ca", "4e", 0, 0, 0.4061], ["I", "4e", 0, 0, 0.3043], ["Br", "2b", 0, 0, 0.5], ["Br", "8g", 0, 0.5, 0.0908]], "relaxed_in": "r²SCAN+rVV10", "starting_structure": "a guess, made by putting other elements into another crystal's structure, with its cell estimated from like compounds, by learned potentials and a fit to DFT's volumes"}, "ground_state": {"method": "r²SCAN+rVV10", "program": "dft", "energy_above_hull_meV_per_atom": 0, "magnetic_order": "none"}, "notes_on_the_results": {"notes": ["With spin–orbit coupling the valence top is at Γ, so the holes' masses may differ from these."], "on_the_method": {"known_error": "We have no test on bands as narrow as its holes', whose masses depend strongly on the functional, and whose real carriers often hop as small polarons, while in our tests the electrons' masses of 12 semiconductors were 8% off HSE06's."}}, "run_times": {"this_property": ["r²SCAN+rVV10 single point with band energies (12 atoms, 25 k-points, bands at 18 k-points): 47 s on 4 vCPUs (Intel Xeon).", "r²SCAN+rVV10 single point with band energies, 5 runs (12 atoms, 25 k-points): from 9 s (bands at 36 k-points) to 76 s (bands at 242 k-points) on 16 vCPUs, summing to 3.5 min.", "BoltzTraP2, band interpolation and Boltzmann transport (12 atoms, 11 bands, 365 irreducible k-points): 5 s on 4 vCPUs (AMD EPYC).", "Together these used 59 vCPU-minutes."]}}